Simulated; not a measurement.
{"formula": "RaTcF6", "space_group": "R-3m", "property": "Bader charges", "method": {"name": "r²SCAN, with Bader's analysis of the density", "program": "our DFT code", "known_error": "In our tests on over 100 crystals, our DFT code's and VASP's mean charges of an element differed by 0.01 e in the median, and by about 0.3 e at most, in perchlorates, where our DFT code's match a calculation with all the electrons."}, "notes": ["A Bader charge is not an oxidation state: in a salt it's usually smaller, and in an alloy it also counts how the atoms share the space.", "Our own script averages the atoms' charges, and gives any maximum of the density on a bond between two like atoms of a non-metal or metalloid to those atoms.", "The values leave out spin–orbit coupling.", "The remaining notes are on the crystal's structure and ground state.", "Nearly all the compounds of Ra from which the hull is built are copies of like elements' compounds, so a missing competing phase is likelier than usual.", "r²SCAN can choose the wrong magnetic order, or give one to a crystal that really has none."], "caution": "The crystal's structure or ground state is in some doubt; see the notes after the results.", "structure": {"cell": {"a": 5.373, "c": 15.354}, "sites": [["Ra", "3a", 0, 0, 0], ["Tc", "3b", 0, 0, 0.5], ["F", "18h", 0.1681, 0.8319, 0.2431]], "relaxed_in": "r²SCAN", "starting_structure": "a guess, made by putting other elements into another crystal's structure, with its cell estimated from like compounds, by learned potentials and a fit to DFT's volumes"}, "values": {"mean_charges_e": {"Ra": 1.83, "Tc": 2.38, "F": -0.7}, "mean_basin_volumes_Å3": {"Ra": 29.8, "Tc": 10.3, "F": 14.6}}, "ground_state": {"method": "r²SCAN", "program": "our DFT code", "energy_above_hull_meV_per_atom": 0, "magnetic_order": "antiferromagnetic"}, "notes_on_the_results": {"notes": ["The remaining notes are on the crystal's structure and ground state.", "Without a U, the gap in r²SCAN of a compound with moments on an open d shell can be several times too narrow."]}, "run_times": {"this_property": ["Our DFT code, r²SCAN single point with Bader charges (16 atoms, 200 k-points, spin-polarised): 25 s on 16 vCPUs (AMD EPYC)."]}}